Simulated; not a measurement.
{"material": "amorphous Si₄₇Y₄₁Al₁₂ oxynitride with 37% N", "family": "silicate, aluminate and oxynitride glasses", "design": {"Al": 12, "Mg": 0, "Sr": 0, "La": 0, "Y": 41, "Sc": 0, "Ta": 0, "Ti": 0, "nitrogen": 37}, "nominal_atomic_percent": {"Si": 19.07, "Y": 16.64, "Al": 4.87, "O": 37.43, "N": 21.98}, "method": "One small cell of this glass, which a learned potential quenched from the melt. r²SCAN in the DFT code relaxed the atoms without spin, in a cell whose volume the potential had set, and HSE06 was run on the result. A gap lies between a cell's highest filled and lowest empty levels at Γ, so tail and defect states count. The formation energy is from the elements' crystals and O₂ and N₂ molecules, with no correction. The quench is many orders of magnitude faster than any real melt's, and the glass has no hydrogen or pores, so a deposited film may be denser or lighter. This composition may crystallise, unmix or lose nitrogen when it is really melted.", "check_against_measurements": "None of these values has been checked against measurements.", "atoms_in_the_cell": {"Al": 4, "N": 18, "O": 30, "Si": 15, "Y": 14}, "shows_crystalline_order": false, "formation_energy_ev_per_atom": -2.557, "r2scan_gap_ev": 3.474, "hse06_gap_ev": 4.324, "relaxation": {"converged": true, "steps": 12, "energy_change_ev": -0.189, "largest_force_left_ev_per_angstrom": 0.029}, "structure_from_the_learned_potential": {"cubic_cell_side_angstrom": 10.155, "positions_angstrom": {"Al": [[6.715, 3.104, 2.113], [5.434, 5.92, 1.35], [1.497, 7.485, 9.361], [1.071, 1.255, 5.455]], "N": [[6.109, 9.582, 0.044], [8.852, 5.279, 9.047], [0.134, 7.081, 7.858], [3.598, 9.888, 1.105], [5.261, 2.051, 1.32], [7.815, 2.465, 5.948], [2.846, 8.825, 3.502], [0.619, 4.181, 7.229], [8.537, 10.152, 7.637], [5.27, 3.274, 4.939], [7.685, 8.054, 4.321], [8.044, 8.145, 9.237], [0.201, 2.497, 4.391], [4.337, 4.685, 0.507], [1.676, 5.585, 9.478], [0.626, 9.181, 9.665], [8.884, 0.256, 0.634], [7.485, 2.11, 3.522]], "O": [[5.811, 4.572, 7.763], [4.465, 7.215, 2.184], [3.731, 2.507, 9.138], [9.847, 8.486, 2.272], [2.422, 8.351, 6.074], [3.335, 4.426, 6.354], [2.648, 2.817, 1.463], [1.059, 1.485, 7.24], [6.561, 4.899, 2.248], [8.682, 4.606, 4.566], [2.784, 1.487, 5.115], [0.666, 7.113, 4.588], [2.975, 4.714, 3.805], [7.277, 7.612, 1.673], [3.102, 7.704, 8.487], [1.119, 0.642, 1.794], [3.674, 0.03, 7.777], [2.172, 7.536, 1.037], [5.746, 0.713, 5.625], [5.644, 9.953, 2.761], [8.907, 2.568, 8.325], [0.609, 9.723, 4.977], [6.483, 1.734, 8.089], [4.97, 8.244, 6.658], [0.299, 4.82, 2.387], [7.755, 6.835, 6.962], [5.81, 6.748, 9.921], [5.115, 5.954, 4.944], [8.058, 3.083, 0.977], [0.863, 2.489, 9.602]], "Si": [[4.036, 3.027, 0.543], [0.394, 2.749, 8.06], [5.227, 0.265, 1.2], [4.175, 4.594, 4.918], [8.741, 2.907, 4.542], [6.418, 2.026, 4.928], [3.49, 8.645, 7.217], [0.369, 5.386, 8.416], [1.665, 8.453, 4.626], [8.641, 6.798, 8.364], [0.165, 9.598, 1.18], [3.268, 8.38, 1.905], [7.982, 1.598, 7.409], [6.756, 8.024, 0.194], [9.058, 9.584, 9.262]], "Y": [[2.3, 0.75, 9.557], [4.118, 2.159, 6.8], [7.84, 9.688, 2.695], [6.161, 9.655, 7.933], [7.204, 3.808, 9.296], [10.114, 2.659, 1.496], [2.258, 5.282, 1.545], [3.906, 5.47, 8.507], [6.887, 5.094, 5.962], [8.804, 6.474, 2.9], [5.36, 8.139, 4.373], [1.018, 4.686, 4.977], [3.037, 1.104, 2.977], [9.167, 8.33, 5.943]]}}, "structure_relaxed_by_dft": {"cubic_cell_side_angstrom": 10.155, "positions_angstrom": {"Al": [[6.716, 3.046, 2.087], [5.405, 5.86, 1.374], [1.527, 7.496, 9.35], [1.042, 1.256, 5.459]], "N": [[6.063, 9.429, 0.048], [8.895, 5.359, 9.116], [0.154, 7.098, 7.856], [3.601, 9.885, 1.108], [5.268, 2.0, 1.28], [7.761, 2.436, 5.938], [2.857, 8.815, 3.481], [0.557, 4.19, 7.238], [8.52, 0.043, 7.699], [5.276, 3.282, 4.92], [7.726, 8.15, 4.436], [8.151, 8.187, 9.328], [0.186, 2.51, 4.403], [4.351, 4.673, 0.439], [1.656, 5.573, 9.486], [0.66, 9.209, 9.689], [8.914, 0.297, 0.699], [7.525, 2.126, 3.497]], "O": [[5.782, 4.538, 7.741], [4.507, 7.224, 2.143], [3.708, 2.563, 9.073], [9.954, 8.525, 2.299], [2.367, 8.342, 6.068], [3.281, 4.395, 6.261], [2.668, 2.775, 1.377], [0.875, 1.485, 7.221], [6.482, 4.812, 2.253], [8.676, 4.623, 4.599], [2.749, 1.469, 5.131], [0.636, 7.123, 4.567], [3.006, 4.722, 3.739], [7.425, 7.709, 1.813], [3.127, 7.601, 8.429], [1.123, 0.689, 1.813], [3.573, 10.144, 7.789], [2.195, 7.52, 1.017], [5.68, 0.677, 5.39], [5.735, 9.905, 2.72], [8.73, 2.662, 8.342], [0.592, 9.733, 4.937], [6.301, 1.526, 7.945], [4.941, 8.278, 6.604], [0.308, 4.838, 2.391], [7.714, 6.929, 7.067], [6.178, 6.56, 10.061], [5.108, 5.96, 4.94], [8.038, 3.124, 0.941], [0.775, 2.494, 9.569]], "Si": [[4.065, 3.013, 0.497], [0.239, 2.755, 8.047], [5.247, 0.204, 1.187], [4.185, 4.591, 4.867], [8.729, 2.934, 4.572], [6.411, 2.025, 4.859], [3.467, 8.616, 7.196], [0.363, 5.408, 8.412], [1.654, 8.461, 4.593], [8.676, 6.863, 8.408], [0.196, 9.633, 1.193], [3.284, 8.367, 1.885], [7.853, 1.627, 7.442], [6.905, 7.987, 0.317], [9.085, 9.669, 9.307]], "Y": [[2.279, 0.807, 9.563], [4.208, 2.059, 6.762], [7.946, 9.751, 2.82], [6.277, 9.441, 7.976], [7.125, 4.203, 9.462], [10.039, 2.662, 1.449], [2.248, 5.275, 1.522], [3.729, 5.265, 8.402], [6.875, 5.122, 5.991], [8.954, 6.556, 2.972], [5.418, 8.2, 4.349], [1.065, 4.624, 4.979], [3.036, 1.113, 2.964], [9.243, 8.354, 6.03]]}}, "run_times": ["a learned potential's quench at 7 K/ps in LAMMPS, 4 melts to a run, 4 runs (399 to 402 atoms): 4,879 to 5,481 s each on 4 vCPUs (AMD EPYC).", "a learned potential's quench of 6 small cells in LAMMPS (79 atoms): 262 s on 4 vCPUs (AMD EPYC).", "r²SCAN relaxation, 6 runs (79 to 81 atoms): 24 to 118 s each on 16 vCPUs (AMD EPYC, Intel Xeon).", "r²SCAN single point, 6 runs (79 to 81 atoms): 7 to 13 s each on 16 vCPUs (AMD EPYC, Intel Xeon).", "HSE06 single point, 6 runs (79 to 81 atoms): 13 to 30 s each on 16 vCPUs (AMD EPYC, Intel Xeon)."]}